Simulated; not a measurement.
{"property": "segregation of a dopant, solute or vacancy to a planar fault", "host": "GaP", "host_structure": "zinc-blende", "fault": "coherent twin boundary on (1 1 1)", "guest": "interstitial He, neutral", "series": ["Interstitials at the coherent twin boundary on (1 1 1) in zinc-blende GaP"], "definition": "A segregation energy is that of the cell with the guest at a site, less that with it at the reference, 9.1 Å from the fault's middle. A negative one means that the fault binds the guest. The twin is a rotated one, which keeps the crystal's polarity. The record is for this charge alone, which needn't be the stable one.", "method": "r²SCAN in VASP 6.6.1, with plane waves and PAW, in a fixed periodic cell of 288 sites, in which the faults lie 19 Å apart and the guest 13.4 Å from its images. The learned potential PET-MAD, which knows no charge, relaxed 32 starts, in the empty spheres and bonds near the fault and far from it. r²SCAN relaxed every atom from 8 starts, among them the potential's lowest forms, shaken and without symmetry. It took the PAW files P, Ga and He, and our own optimiser moved the atoms. Any Bader charges are critic2's, on VASP's grid, and any moments are within the PAW spheres. The plane waves had a cutoff of 520 eV, with Gaussian smearing of 0.01 eV, and energies are taken to zero width. The k-mesh was 2×2×1, shifted off Γ. Each final structure was run with and without spin, unless it had closed shells and a gap of over 0.4 eV, and the lower state kept. HSE06 and PBEsol repeated the main sites as single points on r²SCAN's structures, at 520 and 520 eV. The structures were scaled by 1.001 for PBEsol, which brings the pure host to that functional's own volume. HSE06 began from r²SCAN's spin, at the one k-point (¼, ¼, ¼) and with a coarser grid for the orbitals, and its energies add r²SCAN's change from those to its own mesh and grid. There is no spin–orbit coupling, and no vibration or temperature. Neighbours are listed out to 2.89 Å, or to 1.22 times the nearest one's distance if that is more. The clean fault's and the perfect crystal's values are from smaller cells, with their own meshes and cutoffs.", "known_errors": "No segregation energy has been checked against a measurement. Wider or longer cells moved ten guests' energies by 0.003 eV (3%) on average, and at most by 0.019. A search with about three times the starts, and harder shakes, changed one of 32 cases drawn at random by over 0.01 eV: an interstitial H, by 0.08. None of those guests had a lone pair. Any checks and tests that are quoted were made in another program, our DFT code, on like cells. On 33 cases in semiconductors, the two programs' segregation energies differed on average by 0.005 eV (2%) in r²SCAN and 0.004 (2%) in HSE06, and at most by 0.04 of 1.5 eV.", "segregation_energy_on_the_lowest_site_found_in_the_fault's_own_layers_eV": {"r2SCAN": -0.226, "HSE06": -0.214, "PBEsol": -0.208}, "agreement": "The methods agree on the sign. They span 0.018, or 8% of their mean size.", "sites": [{"height_ang": -0.11, "segregation_energy_eV": {"r2SCAN": -0.226, "HSE06": -0.214, "PBEsol": -0.208}, "r2SCAN": {"neighbours_ang": "3 Ga at 2.517, 3 P at 2.617, 3 P at 2.907, 3 Ga at 3.057", "bader_charge_e": -0.1, "gap_on_a_mesh_that_misses_the_band_edges_eV": 2.07}}, {"height_ang": -3.56, "segregation_energy_eV": {"r2SCAN": 0.001}, "r2SCAN": {"neighbours_ang": "4 Ga at 2.416, 6 P at 2.743", "bader_charge_e": -0.1, "gap_on_a_mesh_that_misses_the_band_edges_eV": 2.07}}, {"height_ang": 6.71, "segregation_energy_eV": {"r2SCAN": 0.193}, "r2SCAN": {"neighbours_ang": "2 P at 2.414, 2 P at 2.418, 4 Ga at 2.743, 2 Ga at 2.747", "bader_charge_e": -0.1, "gap_on_a_mesh_that_misses_the_band_edges_eV": 2.07}}, {"height_ang": 9.08, "role": "the reference", "stands_at_eV": 0.0, "r2SCAN": {"neighbours_ang": "4 Ga at 2.414, 6 P at 2.743", "bader_charge_e": -0.1, "gap_on_a_mesh_that_misses_the_band_edges_eV": 2.07}}, {"height_ang": -9.09, "segregation_energy_eV": {"r2SCAN": 0.193}, "r2SCAN": {"neighbours_ang": "3 P at 2.416, 1 P at 2.420, 4 Ga at 2.743, 2 Ga at 2.748", "bader_charge_e": -0.1, "gap_on_a_mesh_that_misses_the_band_edges_eV": 2.07}}], "relaxation_volume_at_the_reference_from_the_cell's_pressure_r2SCAN_ang3": 3.7, "clean_fault_r2SCAN": {"energy_mJ_per_m2": 20.4, "expansion_along_the_normal_ang": 0.013, "volume_for_each_site_ang3": 20.43}, "perfect_crystal_r2SCAN": {"space_group": "F-43m (216)", "unstrained_cell_to_which_the_indices_refer": {"a_ang": 5.466, "b_ang": 5.466, "c_ang": 5.466, "alpha": 90.0, "beta": 90.0, "gamma": 90.0}, "bulk_modulus_at_fixed_shape_and_sites_GPa": 91, "unstrained_gap_on_its_own_denser_mesh_eV": 1.9}, "structures_r2SCAN": {"about": "The atoms are those nearest the guest, in Å from it, with z along the fault's normal.", "cell_ang": [[11.596, -6.695, 0.0], [0.0, 13.39, 0.0], [0.0, 0.0, 37.899]], "at_a_height_of_-0.11_ang": ["He 0.000 0.000 0.000", "Ga -0.001 2.271 -1.084", "Ga 1.967 -1.138 -1.083", "Ga -1.969 -1.138 -1.083", "P -0.001 2.265 1.309", "P -1.962 -1.132 1.311", "P 1.961 -1.133 1.311", "P 1.933 1.113 -1.863", "P -1.934 1.114 -1.863", "P -0.001 -2.233 -1.864", "Ga 1.932 1.116 2.088", "Ga -0.001 -2.232 2.088", "Ga -1.934 1.116 2.088"], "at_the_reference": ["He 0.000 0.000 0.000", "Ga 0.000 2.274 -0.804", "Ga -1.971 -1.139 -0.804", "Ga 1.971 -1.140 -0.804", "Ga 0.000 -0.001 2.416", "P -1.939 1.118 -1.585", "P 1.940 1.118 -1.584", "P 0.000 2.239 1.585", "P 0.000 -2.241 -1.585", "P 1.940 -1.121 1.584", "P -1.940 -1.121 1.585"]}, "run_times": ["r²SCAN relaxation of the perfect crystal, in VASP (2 atoms): 101 s on 16 vCPUs (AMD EPYC).", "r²SCAN relaxation of a fault, with single points of it and of the perfect crystal, in VASP (24 atoms): 534 s on 32 vCPUs (AMD EPYC).", "a search of a guest's sites and forms on the learned potential PET-MAD (288 atoms): 274 s on 16 vCPUs (AMD EPYC).", "r²SCAN runs of the wide cell without a guest, in VASP, 2 runs (288 atoms): 2,820 to 5,786 s each on 32 vCPUs (AMD EPYC).", "r²SCAN relaxation and single point of a guest at one site, in VASP, 8 runs (289 atoms): 7,527 to 16,988 s each on 32 vCPUs (AMD EPYC).", "HSE06 single points on r²SCAN's structures, in VASP, 2 runs (289 atoms): 11,269 to 12,217 s each on 32 vCPUs (AMD EPYC).", "PBEsol search for the perfect crystal's volume, in VASP (2 atoms): 11 s on 16 vCPUs (AMD EPYC).", "PBEsol single points on r²SCAN's structures, in VASP, 2 runs (289 atoms): 1,007 to 1,332 s each on 32 vCPUs (AMD EPYC)."]}